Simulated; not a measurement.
{"series": "Wet etching by OH⁻, with 3 further water molecules: Ge–H, with F or GeH₃ on the centre", "what_changes": "the number of GeH₃ groups on the centre", "about": "These values are gathered from the members' own records, and the series may have further members that aren't given here. A pair of members is compared in the methods that have both. The methods disagree on it if two put it in opposite orders, each by more than any stated margin, and it's otherwise too close to tell if one is within that margin. Signs are counted likewise. A percentage is null where the mean size is within the margin. Agreement between methods doesn't show that they're right.", "quantities": [{"quantity": "the free-energy barrier at 25 °C, in kJ/mol, as the largest rise from the separate reactants, their complex or an intermediate", "methods_and_checks": ["Each cluster is a free molecule, whose name gives the bond that breaks after a dash, or as atoms 1 and 2 of its SMILES, and one step's rate isn't a film's etch rate. The functionals' values are def2-TZVPD single points by PySCF 2.15.1, in SMD water unless another continuum is named, on B3LYP-D4's structures, which a learned potential proposed, and with B3LYP-D4's vibrations. Any CCSD(T) is Psi4 1.11's DLPNO, with MP2's correction to the basis limit and ωB97M-V's solvation. The separate reactants are the cluster alone, and the etchant with its waters, each at 1 mol/L but for water, which is pure. Every method's barrier is along the path whose top is the lowest found by ωB97M-V, though it may start from a minimum beside that path, and every method's highest free energy is on that same path, which needn't be the lowest by the other methods. These calculations missed their check against measurements. ωB97M-V's barriers are 13 kJ/mol (17%) off on average for molecules in water, and order 49 of 53 clearly different pairs rightly, but its differences are about as far off as the measured ones are large. Against films' etch rates it's 27 kJ/mol (30%) off for Si, Ge and their compounds, and 44 (54%) too low for metals' oxides. It orders only 24 of 35 clear pairs of films rightly, and wrongly makes nitride faster than silica in dilute HF, and Ge slower than Si in H₂O₂.", "Water's own path also runs in such a bath, so a barrier above water's doesn't mean that this etchant slows the step."], "members": [{"member": "Ge(GeH₃)₂F–H", "note": "Associative. Its record lists a doubt.", "ωB97M-V": 98.2, "PBE0-D3(BJ)": 93.5, "LC-ωPBE-D3(BJ)": 103.8, "ωB97M-V in C-PCM": 105.3}, {"member": "Ge(GeH₃)₃–H", "note": "Direct. Its record lists a doubt.", "ωB97M-V": 128.1, "PBE0-D3(BJ)": 130.8, "r²SCAN-D4": 126.8, "LC-ωPBE-D3(BJ)": 136.2, "ωB97M-V in C-PCM": 136.8}]}, {"quantity": "the path's highest free energy above the separate reactants at 25 °C, in kJ/mol", "methods_and_checks": ["Each cluster is a free molecule, whose name gives the bond that breaks after a dash, or as atoms 1 and 2 of its SMILES, and one step's rate isn't a film's etch rate. The functionals' values are def2-TZVPD single points by PySCF 2.15.1, in SMD water unless another continuum is named, on B3LYP-D4's structures, which a learned potential proposed, and with B3LYP-D4's vibrations. Any CCSD(T) is Psi4 1.11's DLPNO, with MP2's correction to the basis limit and ωB97M-V's solvation. The separate reactants are the cluster alone, and the etchant with its waters, each at 1 mol/L but for water, which is pure. Every method's barrier is along the path whose top is the lowest found by ωB97M-V, though it may start from a minimum beside that path, and every method's highest free energy is on that same path, which needn't be the lowest by the other methods. These calculations missed their check against measurements. ωB97M-V's barriers are 13 kJ/mol (17%) off on average for molecules in water, and order 49 of 53 clearly different pairs rightly, but its differences are about as far off as the measured ones are large. Against films' etch rates it's 27 kJ/mol (30%) off for Si, Ge and their compounds, and 44 (54%) too low for metals' oxides. It orders only 24 of 35 clear pairs of films rightly, and wrongly makes nitride faster than silica in dilute HF, and Ge slower than Si in H₂O₂.", "Water's own path also runs in such a bath, so a barrier above water's doesn't mean that this etchant slows the step."], "members": [{"member": "Ge(GeH₃)₂F–H", "ωB97M-V": 93.5, "PBE0-D3(BJ)": 93.5, "LC-ωPBE-D3(BJ)": 103.3, "ωB97M-V in C-PCM": 90.3}, {"member": "Ge(GeH₃)₃–H", "ωB97M-V": 128.1, "PBE0-D3(BJ)": 130.8, "r²SCAN-D4": 126.8, "LC-ωPBE-D3(BJ)": 136.2, "ωB97M-V in C-PCM": 136.8}]}]}